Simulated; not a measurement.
{"formula": "Bi2Mo3O12", "space_group": "C2/c", "property": "orbital make-up of the electronic states", "method": {"name": "r²SCAN, with Löwdin's projections of the states", "program": "our DFT code", "known_error": "In our tests on 61 crystals, our DFT code and VASP agreed within 0.05 eV on a centre and 1 point on a share nine times in ten, but another choice of orbitals often changes a share by 10 to 60% of itself, and typically moves a centre by 0.1 eV, or by 0.3 for an early metal's d and 0.7 for a metal's p."}, "notes": ["Our DFT code projects the states on free atoms' orbitals, made orthogonal by Löwdin's method, and our own script averages over energy, so counts and shares are approximate.", "A shell's centre is the mean energy of the middle 80% of its filled states, over all its element's atoms, and its marks are the means around their 10% and 90% points. Its count includes its share of the bonds, so a formally empty shell has one too.", "What a shell has below the lowest energy that is counted, as in the 2s bands of N, O and F, is left out, so its count can be short.", "Energies are from the valence-band top, and states are counted down to −12 eV, or −17 for Bi 6s. A shell may have gaps between its marks, so its centre is a mean and needn't be a level. Weight in a distant band can pull a mark far out, and the centre too.", "The shares of the highest filled and the lowest empty state are means over any states that are degenerate with them. Those within 0.3 eV can differ, since a flatter band nearby can outweigh that state.", "The rest of the states lies in shells that aren't named, such as most elements' outer s, or in no orbital, as between the atoms. Most metals' empty p shells aren't projected on, so their neighbours' counts and shares take in part of that weight.", "These states are calculated without spin–orbit coupling, which would split Bi 6p.", "The remaining notes are on the crystal's structure and ground state.", "With spin–orbit coupling a gap in r²SCAN is usually too narrow, so it needn't be nearer the real one than the gap without."], "caution": "The crystal's structure or ground state is in some doubt; see the notes after the results.", "values": {"filled_shells": {"Bi 6s": {"electrons_per_atom": 1.8, "centre_eV": -7.96, "lower_mark_eV": -9.7, "upper_mark_eV": -0.9}, "Bi 6p": {"electrons_per_atom": 1.1, "centre_eV": -4.24, "lower_mark_eV": -5.6, "upper_mark_eV": -1.9}, "Mo 4d": {"electrons_per_atom": 3.4, "centre_eV": -4.34, "lower_mark_eV": -5.5, "upper_mark_eV": -2.8}, "O 2p": {"electrons_per_atom": 4.8, "centre_eV": -2.71, "lower_mark_eV": -5.1, "upper_mark_eV": -1.0}}, "shares_within_0.3_eV_of_the_valence_band_top_percent": {"O 2p": 78, "Bi 6s": 16, "Mo 4d": 2, "Bi 6p": 2, "the rest": 2}, "shares_within_0.3_eV_of_the_conduction_band_bottom_percent": {"Mo 4d": 55, "O 2p": 25, "Bi 6p": 13, "the rest": 6}, "shares_of_the_highest_filled_state_percent": {"O 2p": 75, "Bi 6s": 19, "Bi 6p": 2, "Mo 4d": 1, "the rest": 2}, "shares_of_the_lowest_empty_state_percent": {"Mo 4d": 55, "O 2p": 21, "Bi 6p": 18, "the rest": 6}}, "structure": {"cell": {"a": 7.685, "b": 11.733, "c": 11.493, "beta": 108.81}, "sites": [["Bi", "8f", 0.1665, 0.1153, 0.093], ["Mo", "4e", 0, 0.8757, 0.25], ["Mo", "8f", 0.1449, 0.393, 0.5524], ["O", "8f", 0.0579, 0.4614, 0.9211], ["O", "8f", 0.0573, 0.2902, 0.4428], ["O", "8f", 0.1166, 0.2038, 0.8848], ["O", "8f", 0.1375, 0.0455, 0.4619], ["O", "8f", 0.1709, 0.0386, 0.7218], ["O", "8f", 0.2305, 0.3208, 0.6929]], "relaxed_in": "r²SCAN", "starting_structure": "a guess, made by putting other elements into another crystal's structure, and relaxing or resizing it with learned potentials"}, "ground_state": {"method": "r²SCAN", "program": "our DFT code", "energy_above_hull_meV_per_atom": 0, "magnetic_order": "none"}, "notes_on_the_results": {"notes": ["The remaining notes are on the crystal's structure and ground state.", "The ground state's band edges weren't searched for again with spin–orbit coupling, so its gap with that may be too wide.", "Without spin–orbit coupling, a wide gap in r²SCAN of an oxide of Bi is typically within about 10% of the measured edge of absorption."]}, "run_times": {"this_property": ["Our DFT code, r²SCAN single point with density of states (34 atoms, 48 k-points, 405-point k-mesh for the density of states): 71 s on 16 vCPUs (AMD EPYC)."]}}